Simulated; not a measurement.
{"film": "amorphous Ga–Zn oxide (Ga:Zn = 2:1)", "defect": "an added N₂ molecule", "series": "N₂ molecules in amorphous Ga–Zn oxide (Ga:Zn = 2:1), from site to site", "method": "Plane-wave PAW DFT in our DFT code, at the one k-point (¼, ¼, ¼) and at the film's own fixed lattice. r²SCAN found the structures, with the middle of a smooth cutoff at 330 eV in the searches and then at 540 eV. HSE06, DD-PBE0 and HISS are single points at those structures, at 510 eV. DD-PBE0 has 1/ε∞ = 0.313 of exact exchange, by the film's calculated ε∞, and HISS is a double range-separated hybrid. An even number of electrons was relaxed without spin, and then tested for a lower magnetic state in r²SCAN, but not in the hybrids. \"HSE06, relaxed\" is no single point, but has each structure converged again in HSE06. At each charge DFT relaxed starting structures about the site. Where a first round of those gave a form of the wanted sort, with an even number of electrons, a learned potential proposed more. The lowest form of that sort was taken, which needn't be the lowest in the cell. Where hops were searched, it then settled, step by step, into any lower minimum that it reaches with its charge kept, either over less than 0.2 eV or, if that minimum is no hop away, by a way no higher than its lowest hop. The film wasn't annealed about it. Only whole, neutral N₂ was searched. The first starts lay within about 3.5 Å of the chosen O, and were followed wherever they relaxed to. No dispersion correction was added, which would lower a molecule's energy in the film. Its turning and rattling are treated as harmonic vibrations, which is crude in a wide void. A formation energy counts from the free molecule at rest. The edges are from a 2×2×2 mesh through Γ. Electrons that spread over more than a quarter of the atoms are the band's, and give no value. Atoms' charges and spins, lengths and harmonic wavenumbers are r²SCAN's, the last with all but the defect's own atoms held. A free energy adds the ideal gases, those atoms' modes and an O₂'s spin states, less the chosen O's three modes for each O of the film that those atoms include or replace, and no other change in the film's vibrations or edges. To see whether the glass itself had relaxed, each of r²SCAN's forms was undone and relaxed, which can miss a gain. A form one hop away wasn't, and may include one. It's the end of a hop that was recorded, and others may end lower. In, Ga and Zn count as bonded to O, F or N within 2.65, 2.35 and 2.5 Å, and to Cl within 0.35 more. Two anions are bonded within 2.1 Å, or 2.3 with Cl. A metal's count of O leaves out an added O₂. Its bond to O is broken or made if it passes that length by 0.15 Å on both sides. Coordinates are in Å from the middle of the defect's anions, or from the O that has most of a lone hole, as are a form's distances to the chosen site and to other forms. The film's change leaves out any atom that is added or taken out, with its bonds.", "film's_making": "The film is modelled by 8 cubic, periodic and stoichiometric cells of 168 atoms, with no surface and no hydrogen of their own. A learned potential cooled each from a melt, at 10 K/ps from 1,900 to 700 K, at no pressure. r²SCAN relaxed the cells to zero pressure, though a cube keeps a shear stress of about 1 GPa, and aged them: it put a vacancy (neutral, and +2) or a proton at each O, or a hydride beside each metal atom, relaxed, undid that and relaxed again, and kept any form that was over 0.04 eV lower with no O–O or metal–metal bond. A wider search can still find lower ones. A sputtered or ALD film isn't made so, and its structure may differ.", "known_errors": "At 30 sites of ten such defects in three compositions, r²SCAN's search was repeated with up to twice the starts and other random shakes. Of their 55 forms, 51 kept their energy within 0.05 eV. The other four differed by 0.3 to 0.5 eV (20 to 35% of r²SCAN's mean gap), two each way, so a search can miss a lower form. In cells four times as large, relaxed again in r²SCAN at the lower cutoff and with no new search, 55 formation energies moved by 0.13 eV, and 39 levels by 0.12 (root mean squares; both about 9% of that gap). Those of charged added O, of two holes and of two trapped electrons moved by up to 0.5. At the same structures, 16 r²SCAN levels differed in VASP by 0.04 eV, and 47 formation energies by 0.08 (root mean squares; 3 and 6% of that gap).", "lab_check": "No energy or level of this defect in an amorphous film was compared with a measurement, so those and their trends with composition are unchecked.", "cell": {"atoms": "Ga48 Zn24 O96", "side_Å": 12.83, "film's_density_g/cm³": 5.08}, "site": "cell 1, site 148, an O that was chosen beside its cell's widest void", "cell's_gap_eV": {"r²SCAN": 2.09, "HSE06": 3.31, "DD-PBE0": 4.66, "HISS": 4.27, "HSE06, relaxed": 3.34}, "charges": [{"charge": "0", "starting_structures": "27", "it_is": "an N₂ molecule", "bonds": ["N–N at 1.093 Å"], "its_anions": [{"atom": "N", "its_metals_(and_how_many_O_each_has)": "none", "Bader_charge_e": -0.04}, {"atom": "N", "its_metals_(and_how_many_O_each_has)": "none", "Bader_charge_e": 0.0}], "from_the_chosen_site_Å": 2.99, "film's_change": {"furthest_move": "O by 0.16 Å"}, "atoms_within_3.5_Å_xyz": "N -0.19 -0.02 0.51; N 0.19 0.02 -0.51; O -2.36 1.65 -0.56; O 2.53 -1.70 0.18; O -0.45 -3.09 -0.27; O 0.31 3.15 -0.85; Ga 2.67 -0.82 1.78; Ga 1.37 -2.99 -0.39; O -2.40 -1.52 -1.77; O 1.57 0.09 3.00; Zn -2.35 2.17 1.27; Ga -3.04 0.26 -1.59", "its_own_atoms'_wavenumbers_cm⁻¹": [2415, 157, 126, 94, 80, 62], "formation_energy_eV": {"r²SCAN": 0.05, "HSE06": 0.34, "DD-PBE0": 0.31, "HISS": 0.27, "HSE06, relaxed": 0.33}, "to_add_for_a_free_energy_eV": {"against": "1 bar of N₂", "100 °C": 0.5}}], "note_on_the_runs": "A run of rough relaxations has up to four, with the time of all and the steps of the longest.", "run_times": ["rough r²SCAN relaxations of a search, in our DFT code, 8 runs (168 to 170 atoms): 324 to 1,129 s each on 4 vCPUs (AMD EPYC, Intel Xeon).", "relaxations with a learned potential, and not DFT (170 atoms): 3 s on one shared H100.", "r²SCAN relaxation and single point, in our DFT code (170 atoms): 1,040 s on 8 vCPUs (Intel Xeon).", "single points in HSE06, DD-PBE0, HISS, with the search for lower states, in our DFT code (170 atoms): 37 s on one H100.", "HSE06 relaxation and single point, in our DFT code (170 atoms): 22 s on one H100.", "r²SCAN force constants by finite differences, in our DFT code, 2 runs (168 to 170 atoms): 236 to 415 s each on 8 vCPUs (AMD EPYC).", "the molecule N₂ in each method, with its modes, in our DFT code (2 atoms): 212 s on 8 vCPUs (Intel Xeon).", "rough r²SCAN relaxations of a search, in our DFT code (168 atoms): 7 s on one H200.", "r²SCAN relaxation and single point, in our DFT code (168 atoms): 11 s on one H200.", "single points in HSE06, DD-PBE0, HISS, with the search for lower states, in our DFT code (168 atoms): 36 s on one H200.", "HSE06 relaxation and single point, in our DFT code (168 atoms): 18 s on one H200.", "single points in r²SCAN, HSE06, DD-PBE0, HISS, with the search for lower states, in our DFT code (168 atoms): 130 s on one H200.", "single points in HSE06, with the search for lower states, in our DFT code (168 atoms): 34 s on one H200."]}